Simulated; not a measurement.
{"formula": "Cs2USe3", "space_group": "C2/m", "property": "effective masses", "method": {"name": "r²SCAN+rVV10 without spin–orbit coupling or phonons, as the bare bands' conductivity masses, averaged over each edge's carriers at 300 K", "program": "The DFT code and BoltzTraP2 26.3.1"}, "notes": ["A carrier's mass is the harmonic mean over directions.", "The distance to the next band is the least at one k-point, among the states within 0.1 eV of the edge.", "The moments are held in their order, which a real crystal may have lost at 300 K. Another order, even of nearly the same energy, can halve or double a heavy mass.", "Values are capped at 50 mₑ. A heavier mass is only rough, and the interpolation's noise can make it far too light.", "In reality an actinide's 5f bands are much changed by spin–orbit coupling and by correlation, which are left out, so the figures for any edge that is made of them are only a rough guide.", "Coordinates of k are in the reciprocal axes of the conventional cell.", "The remaining notes are on the crystal's structure and ground state.", "A partly filled 5f shell has several states in r²SCAN, and a calculation can end in one that is up to 0.1 eV per atom above the lowest, with another gap and another ranking of the magnetic orders.", "The ground state's moments on uranium are the spins alone, without the orbital moments that spin–orbit coupling brings. The real moments on uranium, and their order, may be quite different, or they may vanish.", "r²SCAN puts the filled 5f levels of uranium too high and the empty ones too low, so the real gap may be much wider than r²SCAN's.", "r²SCAN+rVV10 can choose the wrong magnetic order, or give one to a crystal that really has none."], "caution": "Some of these results are doubtful; see the notes after them.", "structure": {"cell": {"a": 7.761, "b": 13.379, "c": 8.752, "beta": 107.41}, "sites": [["Cs", "2a", 0, 0, 0], ["Cs", "2d", 0, 0.5, 0.5], ["Cs", "4g", 0, 0.3531, 0], ["U", "4h", 0, 0.1681, 0.5], ["Se", "4i", 0.1723, 0, 0.6898], ["Se", "8j", 0.2342, 0.1975, 0.3016]], "relaxed_in": "r²SCAN+rVV10", "starting_structure": "a guess, made by putting other elements into another crystal's structure, and relaxing or resizing it with learned potentials"}, "values": {"electron_mass_mₑ": 10, "electron_masses_by_direction_mₑ": {"at 3° from the normal to the ab plane": "over 50", "across that direction": 7.0}, "electron_density_of_states_mass_mₑ": 12, "effective_density_of_conduction_states_at_300_K_per_cm3": 1e+21, "conduction_bottom_at": "zone-boundary point k = (0, 1, 0)", "distance_to_the_next_conduction_band_of_its_spin_eV": 0.04, "hole_mass_mₑ": 10, "hole_masses_by_direction_mₑ": {"along a": 7.4, "along b": 8.9, "normal to the ab plane": 21}, "hole_density_of_states_mass_mₑ": 9.2, "effective_density_of_valence_states_at_300_K_per_cm3": 7e+20, "valence_top_at": "near k = (0.64, 0, −0.47)", "distance_to_the_next_valence_band_of_its_spin_eV": 0.01}, "ground_state": {"method": "r²SCAN+rVV10", "program": "dft", "energy_above_hull_meV_per_atom": 0, "magnetic_order": "antiferromagnetic"}, "notes_on_the_results": {"notes": ["Electrons, whose edge lies at the zone-boundary point k = (0, 1, 0): 65 mₑ at 3° from the normal to the ab plane and 7.01 across that direction, with a harmonic mean of 9.98. Their density-of-states mass, with all bands and valleys, is 11.9 mₑ. At the edge's own wavevector, the next band of its spin lies 0.20 eV higher. Among the states within 0.1 eV of the edge, that vertical distance falls to about 0.04 eV.", "HSE06 puts the conduction bottom at zone-boundary point k = (0.5, 0.5, −0.5), so the electrons' masses may differ from these.", "HSE06 puts the valence top at Γ, so the holes' masses may differ from these.", "The gap of these bands, 0.82 eV, is well under HSE06's, 2.34, so their edges may be other states than the real ones, or have other shapes."], "on_the_method": {"known_error": "We have no test on magnets or on bands as narrow as its electrons' and holes', whose masses depend strongly on the functional, and whose real carriers often hop as small polarons."}}, "run_times": {"this_property": ["r²SCAN+rVV10 single point with band energies, 5 runs (12 atoms, 96 k-points, spin-polarised): from 30 s (bands at 1 k-point) to 4.7 min (bands at 320 k-points) on 16 vCPUs, summing to 10 min.", "BoltzTraP2, band interpolation and Boltzmann transport (12 atoms, 8 bands, 268 irreducible k-points): 4 s on 4 vCPUs (Intel Xeon).", "Together these used 2.7 vCPU-hours."]}}